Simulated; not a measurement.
{"series": "Wet etching by HF with H₃O⁺, with 3 further water molecules: MF₃–OM(OH)₃", "what_changes": "the element M", "about": "These values are gathered from the members' own records, and the series may have further members that aren't given here. A pair of members is compared in the methods that have both. The methods disagree on it if two put it in opposite orders, each by more than any stated margin, and it's otherwise too close to tell if one is within that margin. Signs are counted likewise. A percentage is null where the mean size is within the margin. Agreement between methods doesn't show that they're right.", "quantities": [{"quantity": "the free-energy barrier at 25 °C, in kJ/mol, as the largest rise from the separate reactants, their complex or an intermediate", "methods_and_checks": ["Each cluster is a free molecule, whose name gives the bond that breaks after a dash, or as atoms 1 and 2 of its SMILES, and one step's rate isn't a film's etch rate. The functionals' values are def2-TZVPD single points by PySCF 2.15.1, in SMD water unless another continuum is named, on B3LYP-D4's structures, which a learned potential proposed, and with B3LYP-D4's vibrations. Any CCSD(T) is Psi4 1.11's DLPNO, with MP2's correction to the basis limit and ωB97M-V's solvation. The separate reactants are the cluster alone, and the etchant with its waters, each at 1 mol/L but for water, which is pure. Every method's barrier is along the path whose top is the lowest found by ωB97M-V, though it may start from a minimum beside that path, and every method's highest free energy is on that same path, which needn't be the lowest by the other methods. These calculations missed their check against measurements. ωB97M-V's barriers are 13 kJ/mol (17%) off on average for molecules in water, and order 49 of 53 clearly different pairs rightly, but its differences are about as far off as the measured ones are large. Against films' etch rates it's 27 kJ/mol (30%) off for Si, Ge and their compounds, and 44 (54%) too low for metals' oxides. It orders only 24 of 35 clear pairs of films rightly, and wrongly makes nitride faster than silica in dilute HF, and Ge slower than Si in H₂O₂.", "The etchant's parts start together, and the cost of bringing them together from a dilute bath is left out.", {"for": ["SnF₃–OSn(OH)₃", "TiF₃–OTi(OH)₃", "ZrF₃–OZr(OH)₃", "HfF₃–OHf(OH)₃"], "about": "A metal starts with at most four neighbours here, fewer than it has in many solids, and so may react far more easily than its film. Its levels include its uptake of water, which is taken to be fast, so they aren't like for like with a nonmetal's. It can take up only the case's own few waters, which it shares with any second metal, so it may still have too few."}], "members": [{"member": "SiF₃–OSi(OH)₃", "note": "Associative. Its zero leaves out the coming together of HF and H₃O⁺ from a dilute bath, whose free energy is +21 kJ/mol by ωB97M-V at 1 mol/L, from three waters round each.", "ωB97M-V": 38.9, "PBE0-D3(BJ)": 47.1, "r²SCAN-D4": 39.4, "LC-ωPBE-D3(BJ)": 44.4, "CCSD(T)": 50.3, "ωB97M-V in C-PCM": 57.9}, {"member": "GeF₃–OGe(OH)₃", "note": "Associative. Its zero leaves out the coming together of HF and H₃O⁺ from a dilute bath, whose free energy is +21 kJ/mol by ωB97M-V at 1 mol/L, from three waters round each.", "ωB97M-V": 40.6, "PBE0-D3(BJ)": 36.9, "r²SCAN-D4": 39.3, "LC-ωPBE-D3(BJ)": 42.1, "ωB97M-V in C-PCM": 48.5}, {"member": "SnF₃–OSn(OH)₃", "note": "Binding first. Its zero leaves out the coming together of HF and H₃O⁺ from a dilute bath, whose free energy is +21 kJ/mol by ωB97M-V at 1 mol/L, from three waters round each. Its record lists a doubt.", "ωB97M-V": 60.2, "PBE0-D3(BJ)": 68.7, "r²SCAN-D4": 61.8, "LC-ωPBE-D3(BJ)": 67.9, "ωB97M-V in C-PCM": 49.2}, {"member": "TiF₃–OTi(OH)₃", "note": "Binding first. Its zero leaves out the coming together of HF and H₃O⁺ from a dilute bath, whose free energy is +21 kJ/mol by ωB97M-V at 1 mol/L, from three waters round each.", "ωB97M-V": 49.9, "PBE0-D3(BJ)": 49.3, "r²SCAN-D4": 57.8, "LC-ωPBE-D3(BJ)": 42.8, "ωB97M-V in C-PCM": 57.8}, {"member": "ZrF₃–OZr(OH)₃", "note": "Binding first. Its zero leaves out the coming together of HF and H₃O⁺ from a dilute bath, whose free energy is +21 kJ/mol by ωB97M-V at 1 mol/L, from three waters round each.", "ωB97M-V": 40.7, "PBE0-D3(BJ)": 43.5, "r²SCAN-D4": 38.6, "LC-ωPBE-D3(BJ)": 43.3, "ωB97M-V in C-PCM": 33.0}, {"member": "HfF₃–OHf(OH)₃", "note": "Binding first. Its zero leaves out the coming together of HF and H₃O⁺ from a dilute bath, whose free energy is +21 kJ/mol by ωB97M-V at 1 mol/L, from three waters round each. Its record lists a doubt.", "ωB97M-V": 44.3, "PBE0-D3(BJ)": 48.9, "r²SCAN-D4": 43.6, "LC-ωPBE-D3(BJ)": 48.1, "ωB97M-V in C-PCM": 35.8}], "agreement": {"margin": 4.0, "all methods": {"on_each_member's_sign": {"agree": 6, "disagree": 0}, "on_each_pair's_order": {"agree": 2, "disagree": 6, "too_close_to_tell": 7}}, "PBE0-D3(BJ) against ωB97M-V": {"on_each_member's_sign": {"agree": 6, "disagree": 0}, "on_each_pair's_order": {"agree": 7, "disagree": 0, "too_close_to_tell": 8}, "mean_difference": 3.3, "mean_absolute_difference_as_percent_of_the_mean_size": 10.3, "mean_absolute_difference_in_changes_between_members_as_percent_of_their_mean_size": 64.6}, "r²SCAN-D4 against ωB97M-V": {"on_each_member's_sign": {"agree": 6, "disagree": 0}, "on_each_pair's_order": {"agree": 9, "disagree": 0, "too_close_to_tell": 6}, "mean_difference": 0.983, "mean_absolute_difference_as_percent_of_the_mean_size": 5.1, "mean_absolute_difference_in_changes_between_members_as_percent_of_their_mean_size": 43.4}, "LC-ωPBE-D3(BJ) against ωB97M-V": {"on_each_member's_sign": {"agree": 6, "disagree": 0}, "on_each_pair's_order": {"agree": 5, "disagree": 1, "too_close_to_tell": 9}, "mean_difference": 2.33, "mean_absolute_difference_as_percent_of_the_mean_size": 10.3, "mean_absolute_difference_in_changes_between_members_as_percent_of_their_mean_size": 63.2}, "ωB97M-V in C-PCM against ωB97M-V": {"on_each_member's_sign": {"agree": 6, "disagree": 0}, "on_each_pair's_order": {"agree": 5, "disagree": 3, "too_close_to_tell": 7}, "mean_difference": 1.27, "mean_absolute_difference_as_percent_of_the_mean_size": 22.6, "mean_absolute_difference_in_changes_between_members_as_percent_of_their_mean_size": 155.7}}}, {"quantity": "the path's highest free energy above the separate reactants at 25 °C, in kJ/mol", "methods_and_checks": ["Each cluster is a free molecule, whose name gives the bond that breaks after a dash, or as atoms 1 and 2 of its SMILES, and one step's rate isn't a film's etch rate. The functionals' values are def2-TZVPD single points by PySCF 2.15.1, in SMD water unless another continuum is named, on B3LYP-D4's structures, which a learned potential proposed, and with B3LYP-D4's vibrations. Any CCSD(T) is Psi4 1.11's DLPNO, with MP2's correction to the basis limit and ωB97M-V's solvation. The separate reactants are the cluster alone, and the etchant with its waters, each at 1 mol/L but for water, which is pure. Every method's barrier is along the path whose top is the lowest found by ωB97M-V, though it may start from a minimum beside that path, and every method's highest free energy is on that same path, which needn't be the lowest by the other methods. These calculations missed their check against measurements. ωB97M-V's barriers are 13 kJ/mol (17%) off on average for molecules in water, and order 49 of 53 clearly different pairs rightly, but its differences are about as far off as the measured ones are large. Against films' etch rates it's 27 kJ/mol (30%) off for Si, Ge and their compounds, and 44 (54%) too low for metals' oxides. It orders only 24 of 35 clear pairs of films rightly, and wrongly makes nitride faster than silica in dilute HF, and Ge slower than Si in H₂O₂.", "The etchant's parts start together, and the cost of bringing them together from a dilute bath is left out.", {"for": ["SnF₃–OSn(OH)₃", "TiF₃–OTi(OH)₃", "ZrF₃–OZr(OH)₃", "HfF₃–OHf(OH)₃"], "about": "A metal starts with at most four neighbours here, fewer than it has in many solids, and so may react far more easily than its film. Its levels include its uptake of water, which is taken to be fast, so they aren't like for like with a nonmetal's. It can take up only the case's own few waters, which it shares with any second metal, so it may still have too few."}], "members": [{"member": "SiF₃–OSi(OH)₃", "ωB97M-V": 38.9, "PBE0-D3(BJ)": 47.1, "r²SCAN-D4": 39.4, "LC-ωPBE-D3(BJ)": 44.4, "CCSD(T)": 50.3, "ωB97M-V in C-PCM": 57.9}, {"member": "GeF₃–OGe(OH)₃", "ωB97M-V": 27.4, "PBE0-D3(BJ)": 25.3, "r²SCAN-D4": 25.1, "LC-ωPBE-D3(BJ)": 29.5, "ωB97M-V in C-PCM": 48.5}, {"member": "SnF₃–OSn(OH)₃", "ωB97M-V": -118.5, "PBE0-D3(BJ)": -83.1, "r²SCAN-D4": -119.6, "LC-ωPBE-D3(BJ)": -102.8, "ωB97M-V in C-PCM": -125.0}, {"member": "TiF₃–OTi(OH)₃", "ωB97M-V": -29.9, "PBE0-D3(BJ)": -4.9, "r²SCAN-D4": -21.5, "LC-ωPBE-D3(BJ)": -14.0, "ωB97M-V in C-PCM": -38.0}, {"member": "ZrF₃–OZr(OH)₃", "ωB97M-V": -116.0, "PBE0-D3(BJ)": -72.9, "LC-ωPBE-D3(BJ)": -103.3, "ωB97M-V in C-PCM": -147.0}, {"member": "HfF₃–OHf(OH)₃", "ωB97M-V": -134.1, "PBE0-D3(BJ)": -89.9, "r²SCAN-D4": -112.7, "LC-ωPBE-D3(BJ)": -122.3, "ωB97M-V in C-PCM": -161.7}]}]}